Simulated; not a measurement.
{"material": "Fd-3m ZnGa₂O₄(100) on P4₂/nmc ZrO₂(001)", "family": "junctions of semiconductors and insulators", "design": {"substrate": "ZrO2 P4_2/nmc", "film": "ZnGa2O4", "fit": 1}, "method": "One abrupt interface between two stoichiometric slabs in vacuum, at 0 K, with the film strained to the substrate. Indices are on the axes of each space group's standard setting. Each crystal was relaxed beforehand in r²SCAN+rVV10 in VASP. The learned potential PET-MAD ranked its faces and endings, and with D3 chose the arrangement, and but for magnetic metals and some other magnets set the film's thinning and inner displacements and each slab's far face, which DFT holds as they are. r²SCAN+rVV10 in our DFT code (PAW, 480 eV, dipole correction) relaxed up to 6 Å on each side of the interface, and the same atoms of each slab alone, for up to three pairs of endings. The values are those of the pair with the highest work of separation less the cost of its two cuts, which is the potential's less what the bare slabs gain in DFT. Band edges are those of the unstrained bulk crystals in HSE06, plus any spin–orbit shift from r²SCAN in VASP, lined up by the atoms' potentials in each slab's middle, and followed to the interface along any field there.", "check_against_measurements": {"summary": "The valence offsets were compared with published measurements on 103 pairs, whatever face was measured, and the conduction offsets on 40, many of them derived from measured gaps. They were 0.91 and 0.93 eV off (root mean square). Half of the valence offsets were within 0.38 eV, but 19 missed by over 1 eV, and the worst by 3.9 eV. Sorted afterwards, those with a face that is said to be made neutral by a partly filled plane, or with a warning of a field, did no better than predicting no change, and those with a gap of over 6 eV were about 1.2 eV off. The work and the dipole are unchecked. About a fifth of the library was added after this comparison: most of its magnets, ordered alloys and semimetals, every crystal of over 24 atoms, and those with Pr, Nd or a noble gas.", "properties": {"valence offset": {"bar": "missed, with a mean error in a change of 0.92 eV, against a bar of 0.35 and 1.76 for predicting no change", "least_change_taken_as_resolved": "0.95 eV"}, "conduction offset": {"bar": "missed, with a mean error in a change of 0.70 eV, against a bar of 0.35 and 1.42 for predicting no change", "least_change_taken_as_resolved": "0.95 eV"}}}, "known_limit": "Our DFT code often warns that a k-mesh, which is shifted off Γ, lacks the crystal's symmetry. For 107 bulk crystals with that warning, the HSE06 gaps were within 0.1 eV of VASP's. Its effect on the slabs is untested.", "warnings": ["Nothing tests how far the two crystals would react in time, or whether this interface could be grown. Other faces, endings or oxygen contents can give very different values."], "caution": "Some of these results are doubtful; see the notes after them.", "substrate": {"formula": "ZrO2", "space_group": "P4_2/nmc", "lattice_lengths_A": [3.596, 3.596, 5.201], "face": "(001)", "cells_in_the_ending": 1, "outer_planes_before_relaxing": "O, Zr at 1.0 Å, O at 2.1 Å, O at 2.6 Å", "on_the_relaxed_bare_face": "each element's outermost atom lies at a depth of 0.0 Å for O and 0.9 Å for Zr", "hse06_gap_eV": 5.69, "r2scan_rvv10_gap_without_spin_orbit_coupling_eV": 4.58, "spin_orbit_coupling_included": true, "bare_ionisation_energy_eV": 8.9, "bare_electron_affinity_eV": 3.21}, "film": {"formula": "ZnGa2O4", "space_group": "Fd-3m", "lattice_lengths_A": [8.322, 8.322, 8.322], "face": "(100)", "cells_in_the_ending": 1, "outer_planes_before_relaxing": "GaO₂, Zn at 1.1 Å, Ga₂O₄ at 2.2 Å (the cut goes through a plane of Ga₂O₄, and leaves it partly filled, with GaO₂)", "on_the_relaxed_bare_face": "each element's outermost atom lies at a depth of 0.0 Å for O, 0.6 Å for Ga and 1.2 Å for Zn", "note": "The lattice lengths are the unstrained crystal's, and the bare levels the strained film's.", "hse06_gap_eV": 4.42, "r2scan_rvv10_gap_without_spin_orbit_coupling_eV": 3.2, "spin_orbit_coupling_included": true, "bare_ionisation_energy_eV": 9.8, "bare_electron_affinity_eV": 5.38}, "fit": "2 cells of ZnGa₂O₄(100) on 5 of ZrO₂(001), with [010] along [120], in 64.7 Å² and 231 atoms; the film is strained by −3.4% and −3.4% in the plane and +4.1% along its normal", "values": {"valence_offset_eV": -0.11, "conduction_offset_eV": -1.38, "work_of_separation_J_per_m2": 2.39, "shortest_distance_across_A": 1.9, "interface_dipole_eV": 0.8, "alignment": "between types I and II, as the two valence edges are nearly level"}, "standard_errors": {}, "definitions": {"valence_offset_eV": "The film's valence edge less the substrate's.", "conduction_offset_eV": "The film's conduction edge less the substrate's.", "work_of_separation_J_per_m2": "The energy to part the interface into two relaxed slabs, with the film still strained.", "shortest_distance_across_A": "The shortest distance between an atom of the substrate and one of the film.", "interface_dipole_eV": "How far joining raises the film's levels against the substrate's, from where a common vacuum level puts them."}, "search": ["the learned potential PET-MAD, with D3's dispersion, relaxed 48 placings of 2 pairs of endings, and has a work of separation of 2.35 J/m² for this one", "ZrO₂ ends, before relaxing and in one cell of its face, in O, Zr at 1.0 Å, O at 2.1 Å, O at 2.6 Å", "ZnGa₂O₄ ends, before relaxing and in one cell of its face, in GaO₂, Zn at 1.1 Å, Ga₂O₄ at 2.2 Å (the cut goes through a plane of Ga₂O₄, and leaves it partly filled, with GaO₂)"], "other_endings": ["in the same DFT with ZnGa₂O₄ ending in another arrangement of the same planes, which ranks 0.05 J/m² behind: valence offset −0.11 eV, conduction offset −1.38 eV, dipole +0.80 eV and work of separation 2.39 J/m², with a bare ionisation energy of 9.81 eV for ZnGa₂O₄ and Ga–O nearest across (its joined cell's furthest atom, of O, moved 2.78 Å; less sure, for a rearranged joined cell and a rearranged bare slab)", "another pair of endings ties with the first, in this ranking or in the potential's alone, so its values could have come first"], "bonding": "shortest distance across 1.90 Å (Ga–O, the film's atom first); contacts within 1.17 times their covalent radii and 0.7 Å of both atoms' shortest: Ga–O 6.2 per nm² at 1.90–2.03 Å, Zn–O 3.1 per nm² at 2.04–2.10 Å, O–Zr 10.8 per nm² at 2.16–2.40 Å", "structure": {"cell_A": [[3.596, 7.192, 0.0], [-7.192, 3.596, 0.0], [0.0, 0.0, 51.2]], "symbols": "O Zr O O Zr O O Zr O O Zr O O Zr O O Zr O O Zr O O Zr O O Zr O O Zr O O Zr O O Zr O O Zr O O Zr O O Zr O O Zr O O Zr O O Zr O O Zr O O Zr O O Zr O O Zr O O Zr O O Zr O O Zr O O Zr O O Zr O O Zr O O Zr O O Zr O O Zr O O Zr O O Zr O O Zr O O Zr O O O Ga Zn O O Ga Ga O O Zn O O Ga Ga O O Zn O O Ga Ga O O Zn O O Ga Ga O O Zn O O Ga Ga O O Zn O O Ga Ga O O Zn O O Ga Ga O O Zn O O Ga Ga O O Zn Ga O O O O Ga Zn O O Ga Ga O O Zn O O Ga Ga O O Zn O O Ga Ga O O Zn O O Ga Ga O O Zn O O Ga Ga O O Zn O O Ga Ga O O Zn O O Ga Ga O O Zn O O Ga Ga O O Zn Ga O O", "substrate_atoms": 105, "positions_from_the_learned_potential_A": [[-1.82, 3.6, 6.58], [-1.81, 5.4, 7.52], [-3.61, 5.4, 8.46], [-1.81, 3.6, 9.19], [-3.61, 3.6, 10.16], [-3.6, 5.4, 11.17], [-1.8, 3.6, 11.77], [-1.8, 5.39, 12.78], [-3.6, 5.39, 13.83], [-1.8, 3.6, 14.34], [-3.6, 3.6, 15.38], [-3.6, 5.39, 16.43], [-1.8, 3.6, 16.94], [-1.8, 5.39, 17.99], [-3.59, 5.39, 19.0], [-1.8, 3.62, 19.61], [-3.61, 3.61, 20.61], [-3.61, 5.45, 21.61], [-1.86, 3.58, 22.28], [-1.88, 5.45, 23.15], [-3.57, 5.27, 24.23], [-1.82, 7.2, 6.58], [-1.81, 9.0, 7.52], [-3.61, 9.0, 8.46], [-1.81, 7.2, 9.19], [-3.61, 7.19, 10.16], [-3.6, 8.99, 11.17], [-1.8, 7.19, 11.77], [-1.8, 8.99, 12.78], [-3.6, 8.99, 13.83], [-1.8, 7.19, 14.34], [-3.6, 7.19, 15.38], [-3.6, 8.99, 16.43], [-1.8, 7.19, 16.94], [-1.8, 8.99, 17.99], [-3.61, 9.0, 18.98], [-1.78, 7.19, 19.51], [-3.55, 7.25, 20.56], [-3.27, 9.02, 21.46], [-1.74, 7.18, 22.1], [-1.84, 9.02, 23.23], [-3.86, 9.08, 23.91], [-5.41, 3.6, 6.58], [-5.41, 5.4, 7.52], [-0.02, 1.81, 8.46], [-5.41, 3.6, 9.19], [3.58, 7.19, 10.16], [-0.01, 1.8, 11.17], [-5.4, 3.6, 11.77], [-5.39, 5.39, 12.78], [0.0, 1.8, 13.83], [-5.39, 3.6, 14.34], [0.0, 0.0, 15.38], [0.0, 1.8, 16.43], [-5.39, 3.6, 16.94], [-5.39, 5.39, 17.99], [-0.0, 1.85, 19.02], [-5.4, 3.63, 19.57], [3.57, 7.18, 20.59], [0.0, 1.79, 21.64], [-5.3, 3.66, 22.26], [-5.33, 5.49, 23.14], [-0.06, 1.74, 24.29], [1.78, 3.6, 6.58], [1.78, 5.4, 7.52], [-0.02, 5.4, 8.46], [1.78, 3.6, 9.19], [-0.02, 3.6, 10.16], [-0.01, 5.4, 11.17], [1.8, 3.6, 11.77], [1.8, 5.39, 12.78], [0.0, 5.39, 13.83], [-5.39, 7.19, 14.34], [0.0, 3.6, 15.38], [0.0, 5.39, 16.43], [-5.39, 7.19, 16.94], [1.8, 5.39, 17.99], [0.01, 5.4, 19.07], [-5.39, 7.21, 19.55], [0.02, 3.56, 20.6], [-0.06, 5.35, 21.75], [1.8, 3.66, 22.12], [1.39, 5.27, 23.42], [-0.39, 4.95, 24.54], [1.78, 7.2, 6.58], [-1.81, 1.8, 7.52], [-3.61, 1.81, 8.46], [1.78, 7.2, 9.19], [-0.02, 7.19, 10.16], [-0.01, 8.99, 11.17], [1.8, 7.19, 11.77], [-1.8, 1.8, 12.78], [-3.6, 1.8, 13.83], [1.8, 7.19, 14.34], [0.0, 7.19, 15.38], [-3.6, 1.8, 16.43], [1.8, 7.19, 16.94], [-1.8, 1.8, 17.99], [-3.6, 1.84, 19.0], [1.8, 7.21, 19.51], [0.01, 7.13, 20.59], [0.04, 8.95, 21.56], [1.79, 7.05, 22.06], [-1.94, 1.67, 23.06], [-3.56, 2.04, 24.14], [-5.17, 4.71, 44.62], [-4.62, 7.72, 44.08], [1.35, 5.38, 44.01], [-5.55, 6.0, 43.31], [-0.95, 4.57, 42.35], [1.92, 5.72, 42.18], [2.89, 7.36, 41.94], [-1.78, 2.83, 42.35], [-4.25, 6.46, 41.88], [-0.01, 1.96, 42.2], [0.41, 5.14, 41.04], [-1.65, 2.84, 40.12], [2.83, 7.53, 40.03], [0.1, 2.08, 39.95], [-4.38, 6.54, 39.94], [-5.34, 4.84, 39.82], [1.03, 3.76, 39.82], [-2.12, 4.23, 38.86], [-4.48, 6.52, 37.93], [0.19, 2.08, 37.93], [1.0, 3.85, 37.79], [-5.29, 4.75, 37.79], [-0.71, 4.77, 37.65], [1.81, 5.62, 37.65], [-1.25, 1.6, 36.71], [-5.27, 4.66, 35.77], [0.98, 3.94, 35.77], [1.9, 5.65, 35.62], [-0.8, 4.75, 35.62], [-1.72, 3.04, 35.48], [2.82, 7.35, 35.48], [-5.74, 6.1, 34.54], [-0.89, 4.72, 33.6], [1.99, 5.67, 33.6], [2.8, 7.44, 33.46], [-1.7, 2.95, 33.46], [-4.3, 6.57, 33.32], [0.01, 2.02, 33.32], [0.55, 5.2, 32.38], [-1.67, 2.86, 31.43], [2.77, 7.53, 31.43], [0.1, 2.05, 31.29], [-4.39, 6.55, 31.29], [-5.32, 4.84, 31.15], [1.03, 3.76, 31.15], [-2.1, 4.31, 30.23], [-4.53, 6.53, 29.29], [0.15, 2.05, 29.24], [0.9, 3.85, 29.14], [-5.32, 4.75, 29.12], [-0.72, 4.82, 29.02], [1.83, 5.61, 29.05], [-1.29, 1.69, 27.94], [-5.21, 4.7, 27.13], [0.92, 3.98, 27.13], [1.98, 5.62, 27.17], [-0.76, 4.85, 26.51], [-1.68, 3.19, 26.71], [2.96, 7.25, 26.83], [0.97, 2.39, 26.01], [-3.43, 6.93, 25.39], [-5.2, 7.07, 24.72], [-5.72, 3.19, 25.04], [0.22, 6.51, 44.62], [-2.82, 2.32, 44.08], [-4.05, 3.59, 44.01], [-0.16, 7.8, 43.31], [-2.75, 9.97, 42.35], [-3.47, 3.92, 42.18], [-2.5, 5.56, 41.94], [-3.58, 8.22, 42.35], [1.15, 8.26, 41.88], [-1.8, 7.35, 42.2], [-4.99, 3.35, 41.04], [-3.45, 8.23, 40.12], [-2.56, 5.73, 40.03], [-1.7, 7.48, 39.95], [1.02, 8.34, 39.94], [0.06, 6.63, 39.82], [-0.77, 9.16, 39.82], [-3.92, 9.62, 38.86], [0.91, 8.32, 37.93], [-1.61, 7.47, 37.93], [-0.8, 9.24, 37.79], [0.1, 6.54, 37.79], [-2.51, 10.17, 37.65], [-3.58, 3.82, 37.65], [-3.05, 6.99, 36.71], [0.13, 6.46, 35.77], [-0.82, 9.33, 35.77], [-3.49, 3.85, 35.62], [-2.6, 10.14, 35.62], [-3.52, 8.43, 35.48], [-2.57, 5.56, 35.48], [-0.35, 7.89, 34.54], [-2.69, 10.11, 33.6], [-3.41, 3.87, 33.6], [-2.6, 5.65, 33.46], [-3.5, 8.34, 33.46], [1.09, 8.37, 33.32], [-1.79, 7.42, 33.32], [-4.84, 3.4, 32.38], [-3.47, 8.25, 31.43], [-2.62, 5.74, 31.43], [-1.7, 7.44, 31.29], [1.0, 8.34, 31.29], [0.08, 6.63, 31.15], [-0.77, 9.15, 31.15], [-3.89, 9.71, 30.22], [0.95, 8.3, 29.24], [-1.58, 7.5, 29.28], [-0.73, 9.25, 29.14], [0.08, 6.53, 29.11], [-2.46, 10.13, 28.94], [-3.56, 3.86, 29.02], [-3.03, 6.94, 28.2], [0.2, 6.46, 27.04], [-4.23, 2.12, 27.12], [-3.38, 3.92, 27.06], [-2.39, 10.03, 26.91], [-3.53, 8.32, 26.8], [-2.61, 5.67, 26.74], [-0.15, 7.92, 25.68], [3.25, 7.15, 24.89], [1.41, 7.11, 24.57], [-1.81, 7.33, 24.64]], "relaxed_positions_A": [[-1.82, 3.6, 6.58], [-1.81, 5.4, 7.52], [-3.61, 5.4, 8.46], [-1.81, 3.6, 9.19], [-3.61, 3.6, 10.16], [-3.6, 5.4, 11.17], [-1.8, 3.6, 11.77], [-1.8, 5.39, 12.78], [-3.6, 5.39, 13.83], [-1.8, 3.6, 14.34], [-3.6, 3.6, 15.38], [-3.6, 5.39, 16.43], [-1.8, 3.6, 16.94], [-1.8, 5.39, 17.99], [-3.59, 5.38, 19.01], [-1.79, 3.62, 19.61], [-3.61, 3.61, 20.61], [-3.6, 5.46, 21.62], [-1.86, 3.58, 22.27], [-1.88, 5.46, 23.14], [-3.56, 5.25, 24.23], [-1.82, 7.2, 6.58], [-1.81, 9.0, 7.52], [-3.61, 9.0, 8.46], [-1.81, 7.2, 9.19], [-3.61, 7.19, 10.16], [-3.6, 8.99, 11.17], [-1.8, 7.19, 11.77], [-1.8, 8.99, 12.78], [-3.6, 8.99, 13.83], [-1.8, 7.19, 14.34], [-3.6, 7.19, 15.38], [-3.6, 8.99, 16.43], [-1.8, 7.19, 16.94], [-1.8, 8.99, 17.99], [-3.61, 8.99, 18.99], [-1.78, 7.18, 19.5], [-3.55, 7.26, 20.55], [-3.28, 9.02, 21.47], [-1.74, 7.19, 22.1], [-1.84, 9.02, 23.24], [-3.85, 9.08, 23.91], [-5.41, 3.6, 6.58], [-5.41, 5.4, 7.52], [-0.02, 1.81, 8.46], [-5.41, 3.6, 9.19], [3.58, 7.19, 10.16], [-0.01, 1.8, 11.17], [-5.4, 3.6, 11.77], [-5.39, 5.39, 12.78], [0.0, 1.8, 13.83], [-5.39, 3.6, 14.34], [0.0, 0.0, 15.38], [0.0, 1.8, 16.43], [-5.39, 3.6, 16.94], [-5.39, 5.39, 17.99], [-0.0, 1.84, 19.03], [-5.4, 3.63, 19.57], [3.57, 7.18, 20.59], [0.01, 1.79, 21.65], [-5.28, 3.66, 22.26], [-5.32, 5.49, 23.12], [-0.05, 1.73, 24.29], [1.78, 3.6, 6.58], [1.78, 5.4, 7.52], [-0.02, 5.4, 8.46], [1.78, 3.6, 9.19], [-0.02, 3.6, 10.16], [-0.01, 5.4, 11.17], [1.8, 3.6, 11.77], [1.8, 5.39, 12.78], [0.0, 5.39, 13.83], [-5.39, 7.19, 14.34], [0.0, 3.6, 15.38], [0.0, 5.39, 16.43], [-5.39, 7.19, 16.94], [1.8, 5.39, 17.99], [0.01, 5.39, 19.07], [-5.38, 7.2, 19.55], [0.02, 3.57, 20.59], [-0.06, 5.35, 21.76], [1.8, 3.66, 22.12], [1.4, 5.28, 23.42], [-0.39, 4.94, 24.54], [1.78, 7.2, 6.58], [-1.81, 1.8, 7.52], [-3.61, 1.81, 8.46], [1.78, 7.2, 9.19], [-0.02, 7.19, 10.16], [-0.01, 8.99, 11.17], [1.8, 7.19, 11.77], [-1.8, 1.8, 12.78], [-3.6, 1.8, 13.83], [1.8, 7.19, 14.34], [0.0, 7.19, 15.38], [-3.6, 1.8, 16.43], [1.8, 7.19, 16.94], [-1.8, 1.8, 17.99], [-3.6, 1.83, 19.01], [1.8, 7.21, 19.51], [0.01, 7.14, 20.58], [0.05, 8.95, 21.57], [1.8, 7.05, 22.07], [-1.95, 1.68, 23.06], [-3.55, 2.04, 24.15], [-5.17, 4.71, 44.62], [-4.62, 7.71, 44.07], [1.35, 5.38, 44.0], [-5.55, 6.0, 43.31], [-0.95, 4.57, 42.35], [1.92, 5.71, 42.17], [2.89, 7.35, 41.94], [-1.78, 2.82, 42.34], [-4.25, 6.45, 41.88], [-0.01, 1.95, 42.19], [0.4, 5.14, 41.03], [-1.65, 2.83, 40.12], [2.83, 7.53, 40.02], [0.09, 2.08, 39.95], [-4.38, 6.54, 39.94], [-5.34, 4.83, 39.82], [1.03, 3.76, 39.82], [-2.13, 4.22, 38.86], [-4.48, 6.51, 37.93], [0.19, 2.07, 37.93], [1.0, 3.84, 37.79], [-5.29, 4.74, 37.79], [-0.71, 4.77, 37.65], [1.81, 5.61, 37.65], [-1.25, 1.59, 36.71], [-5.27, 4.65, 35.76], [0.98, 3.93, 35.76], [1.9, 5.64, 35.62], [-0.8, 4.74, 35.62], [-1.72, 3.03, 35.48], [2.82, 7.35, 35.48], [-5.74, 6.09, 34.54], [-0.89, 4.71, 33.6], [1.99, 5.66, 33.6], [2.8, 7.44, 33.46], [-1.7, 2.94, 33.46], [-4.31, 6.56, 33.32], [0.01, 2.02, 33.31], [0.55, 5.19, 32.37], [-1.67, 2.85, 31.43], [2.77, 7.53, 31.43], [0.1, 2.04, 31.29], [-4.39, 6.54, 31.29], [-5.32, 4.83, 31.15], [1.03, 3.75, 31.15], [-2.11, 4.31, 30.23], [-4.53, 6.52, 29.29], [0.15, 2.05, 29.24], [0.9, 3.84, 29.13], [-5.31, 4.74, 29.11], [-0.72, 4.82, 29.04], [1.83, 5.6, 29.04], [-1.29, 1.68, 27.94], [-5.21, 4.7, 27.13], [0.92, 3.97, 27.13], [1.98, 5.62, 27.16], [-0.76, 4.85, 26.49], [-1.68, 3.19, 26.72], [2.96, 7.25, 26.83], [0.98, 2.39, 26.0], [-3.42, 6.92, 25.39], [-5.19, 7.07, 24.72], [-5.72, 3.19, 25.05], [0.22, 6.5, 44.62], [-2.82, 2.32, 44.07], [-4.05, 3.58, 44.0], [-0.16, 7.79, 43.31], [-2.75, 9.96, 42.35], [-3.47, 3.91, 42.17], [-2.5, 5.55, 41.94], [-3.58, 8.22, 42.34], [1.15, 8.25, 41.88], [-1.8, 7.35, 42.19], [-4.99, 3.34, 41.03], [-3.45, 8.23, 40.12], [-2.56, 5.73, 40.02], [-1.7, 7.47, 39.95], [1.02, 8.34, 39.94], [0.06, 6.63, 39.82], [-0.77, 9.15, 39.82], [-3.92, 9.62, 38.86], [0.91, 8.31, 37.93], [-1.61, 7.46, 37.93], [-0.8, 9.24, 37.79], [0.1, 6.54, 37.79], [-2.51, 10.16, 37.65], [-3.59, 3.82, 37.65], [-3.05, 6.99, 36.71], [0.13, 6.45, 35.76], [-0.82, 9.33, 35.76], [-3.5, 3.84, 35.62], [-2.6, 10.14, 35.62], [-3.52, 8.43, 35.48], [-2.57, 5.55, 35.48], [-0.35, 7.89, 34.54], [-2.69, 10.11, 33.6], [-3.41, 3.87, 33.6], [-2.6, 5.64, 33.46], [-3.5, 8.34, 33.46], [1.09, 8.36, 33.32], [-1.79, 7.41, 33.31], [-4.84, 3.39, 32.37], [-3.47, 8.25, 31.43], [-2.62, 5.73, 31.43], [-1.7, 7.44, 31.29], [1.0, 8.34, 31.29], [0.08, 6.63, 31.15], [-0.77, 9.15, 31.15], [-3.89, 9.71, 30.22], [0.95, 8.29, 29.25], [-1.58, 7.49, 29.28], [-0.73, 9.25, 29.14], [0.08, 6.52, 29.11], [-2.46, 10.12, 28.94], [-3.56, 3.85, 29.01], [-3.03, 6.94, 28.19], [0.2, 6.45, 27.05], [-4.24, 2.12, 27.12], [-3.38, 3.91, 27.05], [-2.39, 10.02, 26.91], [-3.53, 8.32, 26.8], [-2.61, 5.66, 26.74], [-0.14, 7.92, 25.69], [3.25, 7.15, 24.89], [1.41, 7.09, 24.58], [-1.8, 7.33, 24.64]], "largest_force_eV_per_A": 0.018}, "notes_on_the_results": {"warnings": ["ZnGa₂O₄'s bare levels, and so the dipole, are those of its partly filled plane, and may be far from a real surface's. So may the line-up, where the crystals hardly bond.", "The joined cell has rearranged, moving an atom of Ga in ZnGa₂O₄ by 3.3 Å, and another search could end elsewhere.", "Alone, the slab of ZnGa₂O₄ has rearranged, moving an atom of Ga by 2.4 Å. Its bare levels are that slab's, and the work is measured against it."]}, "run_times": ["structure search with the learned potential PET-MAD and D3 (231 atoms): 862 s on 16 vCPUs (Intel Xeon).", "r²SCAN+rVV10 potentials and edges of a bulk crystal in our DFT code, 2 runs (6 to 14 atoms): 4 s each on 16 vCPUs (AMD EPYC).", "HSE06 band edges of a bulk crystal in our DFT code, 2 runs (6 to 14 atoms): 6 to 18 s each on 16 vCPUs (AMD EPYC, Intel Xeon).", "r²SCAN+rVV10 relaxation of a slab in our DFT code, 5 runs (105 to 231 atoms): 67 to 635 s each on 16 vCPUs (AMD EPYC).", "r²SCAN+rVV10 single point of a slab in our DFT code, 2 runs (231 atoms): 230 to 241 s each on 60 vCPUs (AMD EPYC, Intel Xeon).", "r²SCAN+rVV10 single point of a slab in our DFT code, 3 runs (105 to 126 atoms): 89 to 165 s each on 16 vCPUs (AMD EPYC)."]}